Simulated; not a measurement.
{"material": "Pnma LaBO₃(101) on P2/c ScNbO₄(010)", "family": "junctions of semiconductors and insulators", "design": {"substrate": "ScNbO4", "film": "LaBO3", "fit": 1}, "method": "One abrupt interface between two stoichiometric slabs in vacuum, at 0 K, with the film strained to the substrate. Indices are on the axes of each space group's standard setting. Each crystal was relaxed beforehand in r²SCAN+rVV10 in VASP. The learned potential PET-MAD ranked its faces and endings, and with D3 chose the arrangement, and but for magnetic metals and some other magnets set the film's thinning and inner displacements and each slab's far face, which DFT holds as they are. r²SCAN+rVV10 in our DFT code (PAW, 480 eV, dipole correction) relaxed up to 6 Å on each side of the interface, and the same atoms of each slab alone, for up to three pairs of endings. The values are those of the pair with the highest work of separation less the cost of its two cuts, which is the potential's less what the bare slabs gain in DFT. Band edges are those of the unstrained bulk crystals in HSE06, plus any spin–orbit shift from r²SCAN in VASP, lined up by the atoms' potentials in each slab's middle, and followed to the interface along any field there.", "check_against_measurements": {"summary": "The valence offsets were compared with published measurements on 103 pairs, whatever face was measured, and the conduction offsets on 40, many of them derived from measured gaps. They were 0.91 and 0.93 eV off (root mean square). Half of the valence offsets were within 0.38 eV, but 19 missed by over 1 eV, and the worst by 3.9 eV. Sorted afterwards, those with a face that is said to be made neutral by a partly filled plane, or with a warning of a field, did no better than predicting no change, and those with a gap of over 6 eV were about 1.2 eV off. The work and the dipole are unchecked. About a fifth of the library was added after this comparison: most of its magnets, ordered alloys and semimetals, every crystal of over 24 atoms, and those with Pr, Nd or a noble gas.", "properties": {"valence offset": {"bar": "missed, with a mean error in a change of 0.92 eV, against a bar of 0.35 and 1.76 for predicting no change", "least_change_taken_as_resolved": "0.95 eV"}, "conduction offset": {"bar": "missed, with a mean error in a change of 0.70 eV, against a bar of 0.35 and 1.42 for predicting no change", "least_change_taken_as_resolved": "0.95 eV"}}}, "warnings": ["Nothing tests how far the two crystals would react in time, or whether this interface could be grown. Other faces, endings or oxygen contents can give very different values."], "substrate": {"formula": "ScNbO4", "space_group": "P2/c", "lattice_lengths_A": [4.818, 5.673, 5.089], "face": "(010)", "cells_in_the_ending": 1, "outer_planes_before_relaxing": "O₂, Sc at 0.4 Å, Nb at 1.2 Å, O₂ at 1.6 Å", "on_the_relaxed_bare_face": "each element's outermost atom lies at a depth of 0.0 Å for O, 0.6 Å for Sc and 1.1 Å for Nb", "hse06_gap_eV": 5.14, "r2scan_rvv10_gap_without_spin_orbit_coupling_eV": 4.0, "spin_orbit_coupling_included": true, "bare_ionisation_energy_eV": 8.05, "bare_electron_affinity_eV": 2.92}, "film": {"formula": "LaBO3", "space_group": "Pnma", "lattice_lengths_A": [5.806, 5.108, 8.235], "face": "(101)", "cells_in_the_ending": 1, "outer_planes_before_relaxing": "O₂, LaB at 0.4 Å, LaO₂ at 0.9 Å, BO at 1.2 Å", "on_the_relaxed_bare_face": "each element's outermost atom lies at a depth of 0.0 Å for O, 0.4 Å for B and 0.5 Å for La", "note": "The lattice lengths are the unstrained crystal's, and the bare levels the strained film's.", "hse06_gap_eV": 6.73, "r2scan_rvv10_gap_without_spin_orbit_coupling_eV": 5.33, "spin_orbit_coupling_included": true, "bare_ionisation_energy_eV": 6.87, "bare_electron_affinity_eV": 0.14}, "fit": "1 cell of LaBO₃(101) on 2 of ScNbO₄(010), with [010] along [001], in 49.0 Å² and 176 atoms; the film is strained by −0.2% and −4.6% in the plane and +2.4% along its normal", "values": {"valence_offset_eV": 0.39, "conduction_offset_eV": 1.99, "work_of_separation_J_per_m2": 1.18, "shortest_distance_across_A": 2.1, "interface_dipole_eV": -0.79, "alignment": "staggered (type II), with the lower conduction edge in ScNbO₄ and the higher valence edge in LaBO₃"}, "standard_errors": {}, "definitions": {"valence_offset_eV": "The film's valence edge less the substrate's.", "conduction_offset_eV": "The film's conduction edge less the substrate's.", "work_of_separation_J_per_m2": "The energy to part the interface into two relaxed slabs, with the film still strained.", "shortest_distance_across_A": "The shortest distance between an atom of the substrate and one of the film.", "interface_dipole_eV": "How far joining raises the film's levels against the substrate's, from where a common vacuum level puts them."}, "search": ["the learned potential PET-MAD, with D3's dispersion, relaxed 32 placings, and has a work of separation of 1.21 J/m² for this one", "ScNbO₄ ends, before relaxing and in one cell of its face, in O₂, Sc at 0.4 Å, Nb at 1.2 Å, O₂ at 1.6 Å", "LaBO₃ ends, before relaxing and in one cell of its face, in O₂, LaB at 0.4 Å, LaO₂ at 0.9 Å, BO at 1.2 Å"], "other_endings": [], "bonding": "shortest distance across 2.10 Å (O–Sc, the film's atom first); contacts within 1.17 times their covalent radii and 0.7 Å of both atoms' shortest: O–Sc 4.1 per nm² at 2.10–2.11 Å, La–O 6.1 per nm² at 2.42–2.87 Å", "structure": {"cell_A": [[0.102, 5.088, 0.0], [-9.635, 0.0, 0.0], [0.0, 0.0, 56.0]], "symbols": "O O Sc Nb O O O O Nb Sc O O O O Sc Nb O O O O Nb Sc O O O O Sc Nb O O O O Nb Sc O O O O Sc Nb O O O O Nb Sc O O O O Sc Nb O O O O Nb Sc O O O O Sc Nb O O O O Nb Sc O O O O Sc Nb O O O O Nb Sc O O O O Sc Nb O O O O Nb Sc O O O O La B O O La O B O O B O La O O B La O O O O La B O O La O B O O B O La O O B La O O O O La B O O La O B O O B O La O O B La O O O O La B O O La O B O O B O La O O B La O O", "substrate_atoms": 96, "positions_from_the_learned_potential_A": [[-3.47, 4.84, 7.27], [-1.2, 2.81, 7.27], [-4.8, 1.28, 7.92], [-2.34, 3.82, 8.33], [-3.46, 2.3, 8.91], [-1.32, 0.25, 8.9], [-1.28, 2.81, 10.04], [-3.4, 4.83, 10.04], [-2.38, 1.28, 10.55], [-9.56, 3.82, 11.23], [-1.13, 0.46, 11.68], [-3.64, 2.09, 11.68], [-3.59, 4.61, 12.93], [-1.08, 3.02, 12.93], [-4.79, 1.27, 13.32], [-2.33, 3.82, 14.08], [-3.42, 2.23, 14.53], [-1.35, 0.31, 14.53], [-1.3, 2.86, 15.72], [-3.37, 4.78, 15.72], [-2.38, 1.27, 16.16], [0.08, 3.82, 16.92], [-1.13, 0.47, 17.32], [-3.64, 2.07, 17.32], [-3.59, 4.61, 18.6], [-1.08, 3.02, 18.6], [-4.79, 1.27, 19.0], [-2.33, 3.82, 19.75], [-3.42, 2.23, 20.2], [-1.35, 0.31, 20.2], [-1.3, 2.86, 21.39], [-3.37, 4.78, 21.39], [-2.38, 1.27, 21.84], [0.08, 3.82, 22.59], [-1.13, 0.47, 22.99], [-3.64, 2.07, 22.99], [-3.58, 4.62, 24.29], [-1.09, 3.03, 24.29], [-4.76, 1.29, 24.67], [-2.32, 3.84, 25.45], [-3.42, 2.29, 25.92], [-1.35, 0.35, 25.88], [-1.21, 2.88, 27.15], [-3.36, 4.82, 27.12], [-2.28, 1.27, 27.57], [0.04, 3.77, 28.44], [-1.19, 0.39, 28.74], [-3.41, 2.21, 28.75], [-8.29, 4.84, 7.27], [-6.02, 2.81, 7.27], [0.02, 1.28, 7.92], [-7.16, 3.82, 8.33], [-8.27, 2.3, 8.91], [-6.14, 0.25, 8.9], [-6.09, 2.81, 10.04], [-8.21, 4.83, 10.04], [-7.2, 1.28, 10.55], [-4.74, 3.82, 11.23], [-5.95, 0.46, 11.68], [-8.45, 2.09, 11.68], [-8.4, 4.61, 12.93], [-5.9, 3.02, 12.93], [0.03, 1.27, 13.32], [-7.15, 3.82, 14.08], [-8.24, 2.23, 14.53], [-6.17, 0.31, 14.53], [-6.11, 2.86, 15.72], [-8.19, 4.78, 15.72], [-7.2, 1.27, 16.16], [-4.74, 3.82, 16.92], [-5.95, 0.47, 17.32], [-8.45, 2.07, 17.32], [-8.4, 4.61, 18.6], [-5.9, 3.02, 18.6], [0.03, 1.27, 19.0], [-7.15, 3.82, 19.75], [-8.24, 2.23, 20.2], [-6.17, 0.31, 20.2], [-6.11, 2.86, 21.39], [-8.19, 4.78, 21.39], [-7.2, 1.27, 21.84], [-4.74, 3.82, 22.59], [-5.95, 0.47, 22.99], [-8.45, 2.07, 22.99], [-8.42, 4.6, 24.27], [-5.9, 2.99, 24.23], [-0.0, 1.26, 24.62], [-7.16, 3.76, 25.37], [-8.23, 2.18, 25.78], [-6.16, 0.25, 25.81], [-6.06, 2.81, 26.98], [-8.25, 4.7, 27.1], [-7.23, 1.17, 27.37], [-4.73, 3.75, 28.1], [-6.09, 0.38, 28.58], [-8.21, 2.21, 28.58], [-8.31, 3.45, 48.73], [-8.38, 1.02, 48.72], [-6.25, 4.76, 48.21], [-7.86, 2.23, 48.34], [-4.17, 3.59, 47.8], [-4.23, 0.85, 47.88], [-0.25, 4.78, 47.55], [-6.74, 2.21, 47.51], [-3.55, 4.77, 47.51], [-0.98, 2.23, 47.07], [-2.44, 4.78, 46.68], [-0.03, 2.22, 46.09], [-6.49, 4.75, 45.9], [-3.2, 2.2, 46.06], [-9.1, 3.4, 45.66], [-9.16, 1.04, 45.62], [-5.32, 4.73, 45.18], [-6.92, 2.2, 45.07], [-4.82, 3.55, 44.72], [-4.85, 0.82, 44.78], [-1.98, 3.37, 43.96], [-2.04, 1.02, 43.9], [0.09, 4.74, 43.57], [-1.48, 2.19, 43.47], [-7.37, 3.55, 43.03], [-7.39, 0.83, 43.09], [-3.62, 4.74, 42.75], [-0.37, 2.19, 42.69], [-6.78, 4.73, 42.64], [-4.25, 2.18, 42.12], [-5.79, 4.74, 41.7], [-3.26, 2.19, 41.18], [-0.03, 4.74, 41.12], [-6.42, 2.18, 41.07], [-2.66, 3.37, 40.79], [-2.75, 1.0, 40.73], [-8.55, 4.73, 40.35], [-0.51, 2.19, 40.24], [-8.06, 3.55, 39.86], [-8.07, 0.81, 39.92], [-5.18, 3.37, 39.11], [-5.26, 1.02, 39.03], [-3.09, 4.73, 38.72], [-4.68, 2.19, 38.61], [-0.93, 3.55, 38.17], [-0.95, 0.83, 38.23], [-6.82, 4.74, 37.89], [-3.57, 2.19, 37.83], [-0.34, 4.73, 37.78], [-7.45, 2.18, 37.26], [-8.98, 4.74, 36.84], [-6.45, 2.19, 36.32], [-3.23, 4.74, 36.26], [0.02, 2.18, 36.21], [-5.86, 3.37, 35.93], [-5.95, 1.0, 35.87], [-2.11, 4.72, 35.48], [-3.69, 2.17, 35.35], [-1.63, 3.53, 34.99], [-1.62, 0.79, 35.08], [-8.42, 3.34, 34.15], [-8.5, 0.97, 34.25], [-6.29, 4.7, 33.89], [-7.91, 2.12, 33.79], [-4.19, 3.5, 33.16], [-4.03, 0.73, 33.5], [-0.43, 4.74, 32.95], [-6.74, 2.03, 33.1], [-3.55, 4.68, 32.86], [-1.18, 2.2, 32.37], [-2.58, 4.71, 31.89], [-0.3, 2.16, 31.3], [-6.88, 4.39, 31.43], [-3.3, 2.11, 31.29], [-0.17, 3.26, 30.49], [-9.15, 1.04, 31.22], [-5.64, 4.54, 30.86], [-7.08, 1.96, 30.69], [-5.09, 3.48, 30.17], [-5.11, 0.64, 31.03]], "relaxed_positions_A": [[-3.47, 4.84, 7.27], [-1.2, 2.81, 7.27], [-4.8, 1.28, 7.92], [-2.34, 3.82, 8.33], [-3.46, 2.3, 8.91], [-1.32, 0.25, 8.9], [-1.28, 2.81, 10.04], [-3.4, 4.83, 10.04], [-2.38, 1.28, 10.55], [-9.56, 3.82, 11.23], [-1.13, 0.46, 11.68], [-3.64, 2.09, 11.68], [-3.59, 4.61, 12.93], [-1.08, 3.02, 12.93], [-4.79, 1.27, 13.32], [-2.33, 3.82, 14.08], [-3.42, 2.23, 14.53], [-1.35, 0.31, 14.53], [-1.3, 2.86, 15.72], [-3.37, 4.78, 15.72], [-2.38, 1.27, 16.16], [0.08, 3.82, 16.92], [-1.13, 0.47, 17.32], [-3.64, 2.07, 17.32], [-3.59, 4.61, 18.6], [-1.08, 3.02, 18.6], [-4.79, 1.27, 19.0], [-2.33, 3.82, 19.75], [-3.42, 2.23, 20.2], [-1.35, 0.31, 20.2], [-1.3, 2.86, 21.39], [-3.37, 4.78, 21.39], [-2.38, 1.27, 21.84], [0.08, 3.82, 22.59], [-1.13, 0.47, 22.99], [-3.64, 2.07, 22.99], [-3.58, 4.62, 24.3], [-1.09, 3.03, 24.29], [-4.76, 1.29, 24.69], [-2.32, 3.84, 25.46], [-3.41, 2.28, 25.92], [-1.35, 0.35, 25.87], [-1.21, 2.89, 27.15], [-3.36, 4.81, 27.13], [-2.29, 1.27, 27.58], [0.04, 3.77, 28.46], [-1.17, 0.4, 28.72], [-3.39, 2.22, 28.76], [-8.29, 4.84, 7.27], [-6.02, 2.81, 7.27], [0.02, 1.28, 7.92], [-7.16, 3.82, 8.33], [-8.27, 2.3, 8.91], [-6.14, 0.25, 8.9], [-6.09, 2.81, 10.04], [-8.21, 4.83, 10.04], [-7.2, 1.28, 10.55], [-4.74, 3.82, 11.23], [-5.95, 0.46, 11.68], [-8.45, 2.09, 11.68], [-8.4, 4.61, 12.93], [-5.9, 3.02, 12.93], [0.03, 1.27, 13.32], [-7.15, 3.82, 14.08], [-8.24, 2.23, 14.53], [-6.17, 0.31, 14.53], [-6.11, 2.86, 15.72], [-8.19, 4.78, 15.72], [-7.2, 1.27, 16.16], [-4.74, 3.82, 16.92], [-5.95, 0.47, 17.32], [-8.45, 2.07, 17.32], [-8.4, 4.61, 18.6], [-5.9, 3.02, 18.6], [0.03, 1.27, 19.0], [-7.15, 3.82, 19.75], [-8.24, 2.23, 20.2], [-6.17, 0.31, 20.2], [-6.11, 2.86, 21.39], [-8.19, 4.78, 21.39], [-7.2, 1.27, 21.84], [-4.74, 3.82, 22.59], [-5.95, 0.47, 22.99], [-8.45, 2.07, 22.99], [-8.42, 4.6, 24.27], [-5.9, 3.0, 24.23], [-0.0, 1.26, 24.63], [-7.16, 3.76, 25.39], [-8.23, 2.17, 25.78], [-6.17, 0.26, 25.8], [-6.05, 2.8, 26.97], [-8.25, 4.7, 27.1], [-7.22, 1.17, 27.38], [-4.73, 3.74, 28.13], [-6.08, 0.37, 28.57], [-8.19, 2.22, 28.58], [-8.32, 3.45, 48.76], [-8.38, 1.02, 48.74], [-6.26, 4.76, 48.23], [-7.87, 2.23, 48.36], [-4.18, 3.59, 47.82], [-4.23, 0.85, 47.91], [-0.26, 4.78, 47.58], [-6.75, 2.2, 47.54], [-3.55, 4.77, 47.54], [-0.99, 2.23, 47.09], [-2.45, 4.77, 46.71], [-0.04, 2.22, 46.12], [-6.49, 4.75, 45.93], [-3.21, 2.19, 46.09], [-9.11, 3.4, 45.68], [-9.17, 1.03, 45.65], [-5.32, 4.73, 45.2], [-6.92, 2.2, 45.1], [-4.83, 3.54, 44.75], [-4.85, 0.81, 44.81], [-1.98, 3.37, 43.99], [-2.05, 1.01, 43.93], [0.09, 4.74, 43.6], [-1.49, 2.19, 43.5], [-7.37, 3.55, 43.06], [-7.39, 0.82, 43.12], [-3.62, 4.73, 42.78], [-0.37, 2.19, 42.72], [-6.78, 4.73, 42.67], [-4.25, 2.18, 42.15], [-5.79, 4.74, 41.73], [-3.26, 2.19, 41.21], [-0.04, 4.73, 41.15], [-6.42, 2.18, 41.1], [-2.67, 3.36, 40.82], [-2.76, 1.0, 40.75], [-8.56, 4.73, 40.37], [-0.51, 2.19, 40.27], [-8.06, 3.55, 39.88], [-8.07, 0.81, 39.95], [-5.18, 3.37, 39.14], [-5.27, 1.02, 39.06], [-3.09, 4.73, 38.74], [-4.69, 2.19, 38.64], [-0.94, 3.55, 38.2], [-0.96, 0.82, 38.26], [-6.82, 4.73, 37.92], [-3.57, 2.19, 37.86], [-0.35, 4.73, 37.81], [-7.45, 2.18, 37.29], [-8.99, 4.74, 36.87], [-6.46, 2.19, 36.35], [-3.23, 4.73, 36.29], [0.02, 2.18, 36.24], [-5.87, 3.36, 35.96], [-5.95, 1.0, 35.89], [-2.12, 4.71, 35.51], [-3.7, 2.17, 35.4], [-1.64, 3.53, 35.01], [-1.63, 0.79, 35.09], [-8.44, 3.34, 34.15], [-8.51, 0.98, 34.27], [-6.31, 4.7, 33.92], [-7.92, 2.12, 33.81], [-4.21, 3.51, 33.21], [-4.06, 0.76, 33.51], [-0.45, 4.75, 32.98], [-6.75, 2.04, 33.12], [-3.57, 4.7, 32.89], [-1.19, 2.2, 32.38], [-2.61, 4.72, 31.91], [-0.31, 2.16, 31.32], [-6.89, 4.4, 31.43], [-3.33, 2.12, 31.35], [-0.17, 3.25, 30.5], [-9.18, 1.04, 31.23], [-5.66, 4.55, 30.86], [-7.11, 1.96, 30.73], [-5.11, 3.48, 30.17], [-5.12, 0.65, 31.02]], "largest_force_eV_per_A": 0.062}, "run_times": ["structure search with the learned potential PET-MAD and D3 (176 atoms): 447 s on 16 vCPUs (AMD EPYC).", "r²SCAN+rVV10 potentials and edges of a bulk crystal in our DFT code, 2 runs (12 to 20 atoms): 5 to 9 s each on 16 vCPUs (AMD EPYC).", "HSE06 band edges of a bulk crystal in our DFT code, 2 runs (12 to 20 atoms): 7 to 14 s each on 16 vCPUs (AMD EPYC).", "r²SCAN+rVV10 relaxation of a slab in our DFT code, 3 runs (80 to 176 atoms): 41 to 615 s each on 16 vCPUs (AMD EPYC, Intel Xeon).", "r²SCAN+rVV10 single point of a slab in our DFT code, 3 runs (80 to 176 atoms): 21 to 298 s each on 16 vCPUs (AMD EPYC, Intel Xeon)."]}